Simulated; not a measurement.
{"formula": "La3GdZr4O14", "space_group": "R-3m", "property": "effective masses", "method": {"name": "r²SCAN without spin–orbit coupling or phonons, as the bare bands' conductivity masses, averaged over each edge's carriers at 300 K", "program": "The DFT code and BoltzTraP2 26.3.1"}, "notes": ["A carrier's mass is the harmonic mean over directions.", "The distance to the next band is the least at one k-point, among the states within 0.1 eV of the edge.", "A density-of-states mass is that of one band with both spins which would hold as many carriers.", "Spin–orbit coupling on its heavy atoms can change the masses markedly.", "The moments are held in their order, which a real crystal may have lost at 300 K. Another order, even of nearly the same energy, can halve or double a heavy mass.", "Coordinates of k are in the reciprocal axes of the conventional cell.", "The remaining notes are on the crystal's structure and ground state.", "The gap in r²SCAN is typically 20 to 30% too narrow, by our tests.", "r²SCAN can choose the wrong magnetic order, or give one to a crystal that really has none."], "caution": "Some of these results are doubtful; see the notes after them.", "structure": {"cell": {"a": 7.605, "c": 18.629}, "sites": [["La", "9d", 0.5, 0, 0.5], ["Gd", "3a", 0, 0, 0], ["Zr", "3b", 0, 0, 0.5], ["Zr", "9e", 0.5, 0, 0], ["O", "6c", 0, 0, 0.1206], ["O", "18h", 0.1386, 0.8614, 0.4443], ["O", "18h", 0.1397, 0.8603, 0.6935]], "relaxed_in": "r²SCAN", "starting_structure": "a guess, made by putting other elements into another crystal's structure, and relaxing or resizing it with learned potentials"}, "values": {"electron_mass_mₑ": 4.1, "electron_masses_by_direction_mₑ": {"in the ab plane": 4.0, "along c": 4.5}, "electron_density_of_states_mass_mₑ": 1.9, "effective_density_of_conduction_states_at_300_K_per_cm3": 6.8e+19, "conduction_bottom_at": "Γ", "distance_to_the_next_conduction_band_of_its_spin_eV": 0.05, "distance_to_the_conduction_bottom_of_the_other_spin_eV": 0.04, "hole_mass_mₑ": 2.1, "hole_masses_by_direction_mₑ": {"in the ab plane": 2.0, "along c": 2.5}, "hole_density_of_states_mass_mₑ": 3.8, "effective_density_of_valence_states_at_300_K_per_cm3": 1.9e+20, "valence_top_at": "zone-boundary point k = (0, 0.5, 1)", "distance_to_the_next_valence_band_of_its_spin_eV": 0.0, "distance_to_the_valence_top_of_the_other_spin_eV": 0.04}, "ground_state": {"method": "r²SCAN", "program": "dft", "energy_above_hull_meV_per_atom": 6, "magnetic_order": "ferromagnetic", "kind_of_order_is_decided_in_this_method": false}, "notes_on_the_results": {"notes": ["The conduction bottom may be gadolinium's empty 4f level, as it chiefly was in 13 of the 29 crystals with Gd and a gap over 4 eV whose edges we analysed. The electrons' masses then depend strongly on where that level falls, and in one repeat a second code's was nearly three times as heavy.", "The remaining notes are on the crystal's structure and ground state.", "The magnetic order is undecided, since the lowest states are too close to rank with confidence. The spins lie 7.6 Å or more apart and hardly couple, so they would be paramagnetic at all but the lowest temperatures.", "The gap depends on the order: in r²SCAN and on the same k-points, another state, with opposed spins and no net moment, has a gap that is 0.05 eV wider."], "on_the_method": {"known_error": "We have no test on magnets or on bands as narrow as its electrons', whose masses depend strongly on the functional, and whose real carriers often hop as small polarons."}}, "run_times": {"this_property": ["r²SCAN single point with band energies, 6 runs (22 atoms, 128 k-points, spin-polarised): from 26 s (bands at 32 k-points) to 2.0 min (bands at 189 k-points) on 16 vCPUs (Intel Xeon), summing to 7.0 min.", "BoltzTraP2, band interpolation and Boltzmann transport (22 atoms, 22 bands, 468 irreducible k-points): 26 s on 4 vCPUs (AMD EPYC).", "Together these used 1.9 vCPU-hours."]}}